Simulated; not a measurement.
{"reaction": "Ru(PhEt) + GeH4 → RuH(GeH3)(PhEt)", "what": "Oxidative addition in the gas: the metal inserts into the Ge–H bond of GeH4.", "abbreviations": {"PhEt": "ethylbenzene, C8H10"}, "about": "One reaction of two uncharged molecules in the gas. The first is a precursor for atomic layer or chemical vapour deposition, a fragment of one or the product of its earlier exchanges, and the other a co-reactant, etchant, by-product or radical that it may meet. Such reactions run where doses overlap, and are only analogues of those on a surface. The reaction was listed by rule, so the same pair may react faster in another way, and its molecules may never have been made. Each is taken as a monomer, though some, such as BH3 and many of Al's, dimerise. Formulas show which atoms are joined, and no multiple bonds.", "method": {"program": "PySCF 2.15.1, in Gaussian basis sets with density fitting. Elements beyond Kr have scalar-relativistic core potentials, and lighter ones no relativity.", "search": "The learned potential OrbMol-v2 searched each molecule's shapes, conformers and spins. It sought the path from random guesses with the bonds half made, and by drawing the free molecules together, and followed each saddle down on both sides. Isomers of one complex are taken to interconvert freely.", "structures": "The lowest few forms of each molecule and the lowest path's saddles were relaxed in ωB97X-D3(BJ), in def2-TZVP with def2-SVP on C and H. So were that path's intermediates, and the reactants' complex and the deepest one where the potential binds them by over 34 kJ/mol, in one whole spin. That functional also gave the harmonic vibrations (by finite differences), the dipoles, the Mayer bond orders and the Hirshfeld charges, whose free atoms are spherical, spin-restricted Hartree–Fock ones. A structure that is marked as repeated is ωB97X-V's instead, as are its vibrations.", "energies": "Single points on those structures in def2-TZVPD, with no counterpoise correction. ωB97M-V is the main method, and each molecule has the spin that is lowest in it. Open shells are unrestricted, and so is a singlet saddle, pair's complex or molecule with a partly filled d shell, where ωB97X-D3(BJ) finds that lower. Those states were tested for stability only in that functional, from which the others start. The d⁰ molecules of Cr, Ru and Os were tested too, unless a doubt says otherwise, but are taken as open shells only where all four functionals prefer that by 8 kJ/mol or more, since exact exchange favours it. Other singlet molecules are restricted and untested. r²SCAN has no exact exchange, and usually puts barriers too low. Spin–orbit coupling is left out, but for the levels of free O, OH and halogen atoms, which are from separate first-order PBE0 runs in our DFT code.", "thermal_terms": "Ideal gases at 1 bar, of rigid rotors with unscaled harmonic vibrations, each in one conformer. The entropy of modes under about 100 cm⁻¹ is damped by Grimme's formula. All the methods share these terms.", "rates": "Transition-state theory from the free reactants over each saddle, with Eckart's tunnelling. That is in series with their meeting, as hard spheres 5 Å across, and with the products' parting, by detailed balance with such a meeting (or for a single product, with its falling apart at kT/h). They're forward rates, in the limit of high pressure, with any complex in a steady state. An error of 10 kJ/mol changes one eightfold at 300 °C. The shared entropies' error can be tenfold too, and isn't in the spread."}, "known_errors": ["Against measurements on small molecules, ωB97M-V missed three of our five marks. Its reaction enthalpies are off by 7 kJ/mol on average (8%) in 27 cases with no transition metal, which passed, and by 20 (24%) in 14 with one, which missed. Its 16 rates of abstraction are off threefold on average, which passed. Its 12 other rates are off twentyfold, and their changes between like cases by 106%, which missed. The worst are its only two of transition metals: Ti(NMe2)4 with NH3 is ten million times too slow, for no known reason, and Fe(CO)4 with H2, which changes spin, 20,000 times too fast. Its 20 activation energies are off by 7 kJ/mol (42%), which missed. In that order CCSD(T), which lacks that Ti case, is off by 6%, 16%, elevenfold, eightfold and 21%. Four more cases have no calculated rate. Nearly all the rates are of silanes and germanes, and none is of Mo, W, Ru, Rh or Ir, nor of an exchange between centres, a silylation, an addition to an oxo or a transfer of O.", "In 47 random cases with a rate, most of them small, a separate search from other random starts gave one over ten times higher in 1 (2%), by 300,000 times, and over ten times lower in 2.", "DFT refines only the potential's lowest saddle for a stage, unless that fails. "], "molecules": {"Ru(PhEt)": {"repeated": "So it was repeated in ωB97X-V, which gave any structure and vibrations here. ", "spin": "triplet", "other_spins_over_it_kJ_mol": {"singlet, as one determinant that mixes spins (⟨S²⟩ is 1.01 in ωB97M-V), so the pure spin's gap can be twice this": {"ωB97M-V": 33.5, "PW6B95-D3(BJ)": 30.1, "PBE0-D3(BJ)": 32.8, "r²SCAN-D4": 36.8}}, "charges_e": ["Ru +0.20"], "dipole_D": 0.59, "symmetry_number": 1}, "GeH4": {"spin": "singlet", "reacting_bonds": ["Ge–H 1.53 Å, order 0.96"], "charges_e": ["Ge +0.24"], "dipole_D": 0.0, "symmetry_number": 12}, "RuH(GeH3)(PhEt)": {"spin": "singlet", "reacting_bonds": ["Ru–Ge 2.27 Å, order 1.21", "Ru–H 1.60 Å, order 0.86"], "charges_e": ["Ru +0.13"], "dipole_D": 3.24, "symmetry_number": 1}}, "the_parted_bond_in_the_product": "Ge–H 2.45 Å, order 0.07", "reaction_enthalpy_at_298_K_kJ_mol": {"ωB97M-V": -231.0, "PW6B95-D3(BJ)": -233.1, "PBE0-D3(BJ)": -239.6, "r²SCAN-D4": -262.5, "range": "31.5 kJ/mol, 13% of their mean size", "signs": "agree"}, "of_which_zero_point_kJ_mol": 9.3, "reaction_entropy_at_298_K_J_mol_K": -164.7, "ωB97M-V_reaction_free_energy_at_1_bar_kJ_mol": {"100 °C": -169.2, "200 °C": -152.4, "300 °C": -135.7, "400 °C": -119.2}, "paths": [{"whole_spin": "singlet", "tries": 284, "path": "The lowest found, which DFT didn't confirm whole, so it has no rate. A lower one may exist.", "another_search": "Those tries were in two searches, of which the other found no path.", "stages": [{"repeated": "So it was repeated in ωB97X-V, which gave any structure and vibrations here.", "no_saddle_in_DFT": "The potential has one between the reactants' complex and the product. DFT converged one from it, but its descents didn't reach those minima.", "electronic_energy_of_the_potentials_saddle_over_the_free_reactants_kJ_mol": {"ωB97M-V": 33.2, "PW6B95-D3(BJ)": 26.8, "PBE0-D3(BJ)": 30.6, "r²SCAN-D4": 33.3, "range": "6.5 kJ/mol, 21% of their mean size", "signs": "agree"}}]}, {"whole_spin": "triplet", "tries": 88, "path": "The lowest found. A lower one may exist.", "stages": [{"saddle_between": "an intermediate with both the old and the new bonds and the product, by descents in DFT", "imaginary_mode_cm-1": "328i", "enthalpy_over_the_free_reactants_at_298_K_kJ_mol": {"ωB97M-V": -107.5, "PW6B95-D3(BJ)": -103.2, "PBE0-D3(BJ)": -115.1, "r²SCAN-D4": -135.2, "range": "32.0 kJ/mol, 28% of their mean size", "signs": "agree"}, "of_which_zero_point_kJ_mol": 1.2, "entropy_at_298_K_J_mol_K": -141.0, "parting": ["Ge–H 2.50 Å, order 0.09"], "forming": ["Ru–Ge 2.43 Å, order 0.95", "Ru–H 1.61 Å, order 0.88"], "charge_on_the_first_reactants_atoms_e": 0.36, "spin_on_them": 1.89, "structure_Å": "Ru 0.00 0.00 0.00; C -1.28 0.23 -3.78; H -1.58 -0.80 -4.04; H -1.91 0.58 -2.95; H -1.49 0.87 -4.65; C 0.20 0.32 -3.41; H 0.82 -0.07 -4.24; H 0.48 1.38 -3.29; C 0.60 -0.41 -2.15; C -0.10 -1.55 -1.67; H -1.01 -1.87 -2.18; C 0.30 -2.22 -0.48; H -0.29 -3.07 -0.11; C 1.45 -1.80 0.23; H 1.76 -2.32 1.13; C 2.18 -0.69 -0.26; H 3.04 -0.32 0.30; C 1.75 0.02 -1.42; H 2.30 0.90 -1.75; Ge -1.11 2.14 -0.34; H -0.85 3.23 0.73; H -0.78 0.35 1.37; H -2.65 2.03 -0.44; H -0.68 2.81 -1.68"}]}], "rates": {"whole_spin": "triplet", "°C": [100, 200, 300, 400], "log10_rate_constant_cm3_per_molecule_and_s": {"ωB97M-V": [-9.5, -9.5, -9.4, -9.4], "PW6B95-D3(BJ)": [-9.5, -9.5, -9.4, -9.4], "PBE0-D3(BJ)": [-9.5, -9.5, -9.4, -9.4], "r²SCAN-D4": [-9.5, -9.5, -9.4, -9.4], "range": [0.0, 0.0, 0.0, 0.0]}, "ωB97M-V_log10_chance_per_collision": [0.0, 0.0, 0.0, 0.0], "ωB97M-V_limited_at_300_°C_by": "the reactants' meeting, so this is only a ceiling, and the need to line up can make the real rate far lower", "ωB97M-V_tunnelling_factor_at_the_highest_saddle": [1.0, 1.0, 1.0, 1.0]}, "doubts": ["A single product has to lose its energy in collisions, so at a reactor's low pressure the rate can be far lower, or the product may fall apart in another way.", "Some of these results are doubtful; see the notes after them."], "notes_on_the_results": {"doubts": ["In DFT the triplet path stops at an intermediate, and the rest of the way wasn't followed, so a higher saddle may have been missed.", "The rate is the triplet path's, which the products in their lowest spins can reach only by a change of spin. That crossing wasn't calculated, and can make it far slower, unless they can first form in that spin at little cost.", "Its highest saddle lies below the free reactants in electronic energy, where transition-state theory overstates the rate."]}, "run_times": ["search over shapes, conformers and spins, with the learned potential OrbMol-v2, 3 runs (5 to 24 atoms): 10 to 181 s each on 4 vCPUs (AMD EPYC, Intel Xeon).", "ωB97X-D3(BJ) relaxations and vibrations, and single points in four functionals, in PySCF (19 atoms): 3,535 s on 16 vCPUs (Intel Xeon).", "ωB97X-D3(BJ) relaxations and vibrations, and single points in four functionals, in PySCF (5 atoms): 24 s on 4 vCPUs (AMD EPYC).", "ωB97X-D3(BJ) relaxations and vibrations, and single points in four functionals, in PySCF (24 atoms): 5,927 s on 8 vCPUs (AMD EPYC).", "search for a reaction's path, with the learned potential OrbMol-v2, 3 runs (24 atoms): 1,052 to 1,804 s each on 16 vCPUs (AMD EPYC).", "ωB97X-D3(BJ) saddle search and vibrations, and single points in four functionals, in PySCF (24 atoms): 21,209 s on 8 vCPUs (AMD EPYC).", "ωB97X-V saddle search and vibrations, and single points in four functionals, in PySCF (24 atoms): 23,979 s on 32 vCPUs (AMD EPYC).", "ωB97X-D3(BJ) single points along a path, and a saddle search from its top, in PySCF (24 atoms): 10,063 s on 8 vCPUs (AMD EPYC).", "ωB97X-V relaxations and vibrations, and single points in four functionals, in PySCF (19 atoms): 1,352 s on 32 vCPUs (AMD EPYC)."]}